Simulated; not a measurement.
{"material": "amorphous Ge₃₆Si₁₄Te₅₀", "family": "chalcogenide glasses", "design": {"Ge": 36, "As": 0, "Sb": 0, "Si": 14, "Ga": 0, "chalcogens": {"Te": 100}}, "nominal_atomic_percent": {"Ge": 36, "Si": 14, "Te": 50.0}, "method": "One small cell of this glass, which a learned potential quenched from the melt. r²SCAN-D3 in the DFT code relaxed the atoms without spin, in a cell whose volume the potential had set, and HSE06 was run on the result. A gap lies between a cell's highest filled and lowest empty levels at Γ. The gap without tail states leaves about four orbitals per hundred atoms out of each band. The formation energy is from the elements' crystals, with no correction. The quench is many orders of magnitude faster than any real melt's, and the glass has no hydrogen or pores, so a deposited film may be denser or lighter. This composition may crystallise or unmix when it is really melted. In tests r²SCAN-D3 lowered the potential's resting cells by 20 to 75 meV/atom, so the potential's structures are approximate.", "check_against_measurements": "None of these values has been checked against measurements.", "atoms_in_the_cell": {"Ge": 28, "Si": 11, "Te": 39}, "shows_crystalline_order": false, "formation_energy_ev_per_atom": 0.049, "r2scan_gap_ev": 0.715, "r2scan_gap_without_tail_states_ev": 1.248, "hse06_gap_ev": 0.986, "hse06_gap_without_tail_states_ev": 1.563, "relaxation": {"converged": true, "steps": 15, "energy_change_ev": -2.659, "largest_force_left_ev_per_angstrom": 0.043}, "structure_from_the_learned_potential": {"cubic_cell_side_angstrom": 13.566, "positions_angstrom": {"Ge": [[6.777, 1.052, 11.682], [5.63, 3.058, 12.439], [9.311, 1.452, 11.562], [0.432, 12.951, 11.815], [8.928, 11.915, 1.388], [5.658, 6.959, 8.453], [6.674, 5.167, 4.673], [12.534, 8.796, 6.906], [7.025, 11.471, 4.915], [3.826, 12.001, 7.407], [1.639, 6.829, 3.344], [5.7, 3.348, 1.379], [0.495, 5.892, 8.689], [4.321, 3.93, 4.658], [6.861, 11.691, 9.659], [7.098, 12.882, 2.76], [1.282, 1.449, 3.746], [2.516, 4.44, 10.092], [12.761, 3.964, 0.555], [0.325, 5.215, 4.84], [11.055, 1.032, 4.64], [10.327, 9.901, 1.811], [1.18, 1.69, 6.398], [10.262, 9.522, 6.008], [2.055, 0.082, 8.252], [6.647, 1.73, 3.184], [9.397, 6.849, 10.886], [8.452, 1.525, 7.902]], "Si": [[12.131, 0.534, 8.936], [9.206, 6.038, 1.408], [8.602, 8.754, 7.56], [6.528, 4.448, 10.657], [12.721, 12.707, 1.752], [0.478, 6.876, 12.088], [0.577, 8.349, 8.782], [2.549, 0.037, 10.695], [5.846, 12.663, 12.739], [2.719, 9.301, 5.577], [9.765, 8.711, 3.824]], "Te": [[7.868, 11.172, 12.66], [6.677, 5.817, 1.9], [6.367, 10.044, 7.47], [9.566, 12.039, 5.707], [13.198, 12.816, 4.252], [2.212, 4.175, 6.426], [6.593, 6.955, 11.109], [13.222, 6.66, 0.9], [12.762, 3.253, 3.369], [12.099, 2.211, 7.021], [8.823, 3.576, 9.843], [13.482, 12.08, 8.282], [4.824, 12.632, 1.467], [9.761, 9.263, 9.715], [3.09, 2.303, 11.879], [0.392, 9.035, 4.593], [2.845, 9.353, 8.128], [3.238, 3.932, 2.228], [6.055, 0.707, 9.053], [10.017, 3.944, 0.341], [3.579, 11.54, 4.815], [1.057, 0.378, 0.707], [12.493, 5.363, 10.776], [8.051, 6.309, 7.302], [8.375, 3.05, 4.625], [12.784, 10.306, 1.04], [9.494, 8.08, 13.524], [4.152, 11.585, 11.11], [12.115, 6.086, 6.708], [9.794, 13.198, 9.462], [2.944, 6.378, 11.879], [4.025, 7.444, 4.577], [12.891, 1.694, 11.025], [4.908, 4.252, 8.687], [4.755, 1.366, 5.01], [7.279, 9.066, 3.658], [10.589, 0.343, 1.115], [10.439, 6.299, 3.617], [0.069, 9.196, 11.111]]}}, "structure_relaxed_by_dft": {"cubic_cell_side_angstrom": 13.566, "positions_angstrom": {"Ge": [[6.891, 0.915, 11.559], [5.663, 2.832, 12.407], [9.43, 1.384, 11.615], [0.293, 12.809, 11.727], [8.864, 11.793, 1.388], [5.564, 7.038, 8.767], [7.17, 5.658, 4.391], [12.244, 8.963, 7.149], [6.661, 11.694, 5.036], [3.766, 12.107, 7.358], [2.321, 6.39, 2.624], [5.771, 3.289, 1.355], [0.372, 6.068, 8.534], [4.486, 4.005, 4.73], [6.669, 11.561, 9.725], [7.068, 12.839, 2.787], [1.35, 1.21, 3.88], [2.425, 4.314, 9.992], [12.841, 3.69, 0.582], [0.461, 5.555, 4.393], [10.962, 0.886, 4.367], [10.317, 9.785, 1.823], [1.092, 1.863, 6.379], [10.122, 9.855, 6.04], [2.074, 0.311, 8.171], [6.812, 1.746, 3.202], [9.875, 6.547, 9.614], [8.386, 1.489, 7.896]], "Si": [[12.067, 0.681, 8.884], [9.244, 5.986, 1.427], [8.558, 8.95, 7.658], [6.519, 4.401, 10.755], [12.838, 12.556, 1.837], [0.592, 6.882, 12.081], [0.332, 8.541, 8.945], [2.35, 0.192, 10.673], [5.924, 12.608, 12.699], [2.624, 9.122, 5.7], [9.56, 8.903, 3.897]], "Te": [[7.85, 10.991, 12.672], [6.662, 5.804, 1.552], [6.179, 9.848, 7.73], [9.402, 12.389, 5.714], [13.133, 12.704, 4.377], [2.189, 4.319, 6.195], [6.894, 6.813, 11.237], [13.528, 6.357, 0.964], [12.928, 3.108, 3.338], [11.977, 2.328, 6.946], [8.835, 3.476, 9.897], [13.491, 12.3, 8.234], [4.841, 12.868, 1.369], [9.956, 9.332, 9.696], [3.064, 2.381, 11.971], [0.228, 8.765, 4.95], [2.633, 9.487, 8.25], [3.261, 3.789, 2.274], [5.996, 0.658, 8.995], [10.078, 3.878, 0.419], [3.363, 11.413, 4.772], [1.167, 0.1, 0.683], [12.653, 5.351, 10.815], [7.924, 6.473, 7.4], [8.478, 3.236, 4.48], [12.818, 10.148, 1.242], [9.823, 7.974, 0.02], [4.168, 11.654, 11.102], [11.556, 6.371, 7.227], [9.778, 13.248, 9.473], [3.027, 6.456, 11.517], [4.118, 7.219, 5.179], [12.952, 1.764, 10.989], [4.962, 4.167, 8.772], [4.846, 1.324, 4.942], [7.092, 9.286, 3.672], [10.653, 0.196, 1.27], [10.069, 6.405, 3.842], [0.051, 9.312, 11.364]]}}, "run_times": ["a learned potential's quench at 0.5 K/ps in LAMMPS, 4 melts to a run, 4 runs (400 atoms): 4,768 to 4,791 s each on 4 vCPUs (Intel Xeon).", "a learned potential's quench of 6 small cells in LAMMPS (80 atoms): 169 s on 4 vCPUs (AMD EPYC).", "r²SCAN-D3 relaxation, 6 runs (78 to 80 atoms): 110 to 391 s each on 16 vCPUs (Intel Xeon).", "r²SCAN-D3 single point, 6 runs (78 to 80 atoms): 12 to 37 s each on 16 vCPUs (Intel Xeon).", "HSE06 single point, 6 runs (78 to 80 atoms): 42 to 131 s each on 16 vCPUs (Intel Xeon)."]}